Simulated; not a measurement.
{"formula": "Sr3TcH7", "space_group": "P6_3/mmc", "property": "orbital make-up of the electronic states", "method": {"name": "r²SCAN, with Löwdin's projections of the states", "program": "our DFT code", "known_error": "In our tests on 61 crystals, our DFT code and VASP agreed within 0.05 eV on a centre and 1 point on a share nine times in ten, but another choice of orbitals often changes a share by 10 to 60% of itself, and typically moves a centre by 0.1 eV, or by 0.3 for an early metal's d and 0.7 for a metal's p."}, "notes": ["Our DFT code projects the states on free atoms' orbitals, made orthogonal by Löwdin's method, and our own script averages over energy, so counts and shares are approximate.", "A shell's centre is the mean energy of the middle 80% of its filled states, over all its element's atoms, and its marks are the means around their 10% and 90% points. Its count includes its share of the bonds, so a formally empty shell has one too.", "Energies are from the valence-band top, and states are counted down to −12 eV. A shell may have gaps between its marks, so its centre is a mean and needn't be a level. Weight in a distant band can pull a mark far out, and the centre too.", "The shares of the highest filled and the lowest empty state are means over any states that are degenerate with them. Those within 0.3 eV can differ, since a flatter band nearby can outweigh that state.", "The rest of the states lies in shells that aren't named, such as most elements' outer s, or in no orbital, as between the atoms. Most metals' empty p shells aren't projected on, so their neighbours' counts and shares take in part of that weight.", "The empty d shell of Sr is projected on for the shares, and not for the counts.", "The d shell of Sr is wide enough to take in part of the neighbours' states, so its weight in the filled states can be too high.", "The remaining notes are on the crystal's structure and ground state.", "The gap in r²SCAN is typically 20 to 30% too narrow, by our tests."], "structure": {"cell": {"a": 5.473, "c": 12.898}, "sites": [["Sr", "2b", 0, 0, 0.25], ["Sr", "4f", "1/3", "2/3", 0.0622], ["Tc", "2a", 0, 0, 0], ["H", "2c", "1/3", "2/3", 0.25], ["H", "12k", 0.1523, 0.3046, 0.5839]], "relaxed_in": "r²SCAN", "starting_structure": "a guess, made by putting other elements into a known structure and scaling its cell"}, "values": {"filled_shells": {"Tc 4d": {"electrons_per_atom": 6.8, "centre_eV": -1.0, "lower_mark_eV": -4.5, "upper_mark_eV": -0.1}, "H 1s": {"electrons_per_atom": 1.4, "centre_eV": -3.75, "lower_mark_eV": -5.2, "upper_mark_eV": -2.8}}, "shares_within_0.3_eV_of_the_valence_band_top_percent": {"Tc 4d": 87, "Sr 4d": 9, "H 1s": 1, "the rest": 4}, "shares_within_0.3_eV_of_the_conduction_band_bottom_percent": {"Sr 4d": 63, "Tc 4d": 19, "H 1s": 4, "the rest": 14}, "shares_of_the_highest_filled_state_percent": {"Tc 4d": 93, "Sr 4d": 3, "the rest": 5}, "shares_of_the_lowest_empty_state_percent": {"Sr 4d": 56, "Tc 4d": 25, "H 1s": 4, "the rest": 16}}, "ground_state": {"method": "r²SCAN", "program": "our DFT code", "energy_above_hull_meV_per_atom": 3, "magnetic_order": "none"}, "run_times": {"this_property": ["Our DFT code, r²SCAN single point with density of states, 2 runs (22 atoms, 108 k-points, 720-point k-mesh for the density of states): 11 to 25 s each on 16 vCPUs (Intel Xeon).", "Of these, the runs added for the analysis of the shells (methods run: r²SCAN) used 2.9 vCPU-minutes.", "Of these, the runs added for the analysis of the band edges (methods run: r²SCAN) used 6.7 vCPU-minutes.", "A calculation may also rest on runs that weren't added for it."]}}